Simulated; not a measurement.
{"formula": "C2H7CmO8S", "space_group": "P-1", "property": "magnetic ordering temperature, exchange couplings and magnons", "method": {"name": "r²SCAN+rVV10 fit to collinear orders' energies, with a classical Monte Carlo", "program": "The DFT code and UppASD 6.0.2", "known_error": "Our tests had too few crystals with such spins to give its error."}, "notes": ["These values belong to the calculated collinear order, which may well not be the real one, and another order would have others.", "The couplings are from the energies of collinear orders, with the relaxed crystal held. 16 runs were made, in cells of up to 76 atoms. The k-meshes have 16 to 36 points.", "The Curie–Weiss temperature is much rougher than an ordering temperature, and can have the wrong sign where couplings compete.", "With the same couplings, quantum spins S would have mean-field and Curie–Weiss temperatures (S + 1)/S times as large as these classical ones.", "The remaining notes are on the crystal's structure and ground state.", "Nearly all the compounds of Cm from which the hull is built are copies of like elements' compounds, so a missing competing phase is likelier than usual.", "The gap in r²SCAN+rVV10 is typically 20 to 30% too narrow, by our tests.", "With spin–orbit coupling a gap in r²SCAN+rVV10 is usually too narrow, so it needn't be nearer the real one than the gap without.", "r²SCAN+rVV10 can choose the wrong magnetic order, or give one to a crystal that really has none."], "caution": "Some of these results are doubtful; see the notes after them.", "structure": {"cell": {"a": 6.754, "b": 6.876, "c": 8.609, "alpha": 68.41, "beta": 89.74, "gamma": 72.78}, "sites": [["Cm", "2i", 0.1201, 0.1472, 0.1335], ["H", "2i", 0.0722, 0.5202, 0.7078], ["H", "2i", 0.1138, 0.298, 0.4285], ["H", "2i", 0.1789, 0.8141, 0.509], ["H", "2i", 0.4048, 0.8134, 0.4516], ["H", "2i", 0.4936, 0.3183, 0.2715], ["H", "2i", 0.4175, 0.4551, 0.8363], ["H", "2i", 0.4448, 0.5473, 0.3372], ["C", "2i", 0.263, 0.6144, 0.1134], ["C", "2i", 0.4572, 0.4953, 0.2315], ["O", "2i", 0.0015, 0.3206, 0.3443], ["O", "2i", 0.1612, 0.9768, 0.7324], ["O", "2i", 0.1736, 0.8176, 0.0788], ["O", "2i", 0.1844, 0.5179, 0.041], ["O", "2i", 0.2076, 0.2426, 0.8411], ["O", "2i", 0.2552, 0.8699, 0.415], ["O", "2i", 0.317, 0.2501, 0.5723], ["O", "2i", 0.4935, 0.0482, 0.1705], ["S", "2i", 0.2985, 0.1039, 0.7438]], "relaxed_in": "r²SCAN+rVV10", "starting_structure": "a guess, made by putting other elements into another crystal's structure, with its cell estimated from like compounds, by learned potentials and a fit to DFT's volumes"}, "values": {"curie_temperature_K": null}, "ground_state": {"method": "r²SCAN+rVV10", "program": "dft", "energy_above_hull_meV_per_atom": 33, "magnetic_order": "ferromagnetic", "kind_of_order_is_decided_in_this_method": false}, "notes_on_the_results": {"notes": ["Because of the f moments of Cm, none of the figures below is given as a value.", "They are fitted to E = −Σ J e·e over pairs of unit vectors, so a positive J favours parallel spins. There are 7 couplings, out to 7.4 Å, which take in those of longer bonds. The fit misses the energies by 0.00 meV per spin, where those energies span 0.34 meV per spin. The spins are Cm 7.0 μB, by the orders' net moments. Spin–orbit coupling is left out, and the functional describes the f moments of Cm badly, so what follows may be far from the truth. One of the orders lies 0.18 meV per spin below the calculated order.", "The chief couplings in meV, each with the first atom's number of such neighbours: Cm–Cm −0.05 (1 at 4.17 Å), +0.22 (1 at 4.32 Å), −0.02 (1 at 5.73 Å), −0.01 (1 at 6.25 Å), −0.01 (2 at 6.75 Å), −0.05 (2 at 6.88 Å), 0.00 (1 at 7.42 Å).", "All of one atom's couplings add up to: Cm +0.03 meV.", "Cooled in UppASD, the model ends in another collinear order, 0.18 meV per spin below this order. That gain is 92.3% of the cooled state's energy. In that state the Cm–Cm pairs at 4.17 Å that are parallel in this order have a mean cosine of −1.00, and the Cm–Cm pairs at 6.88 Å that are parallel in this order have a mean cosine of −1.00.", "In a classical Monte Carlo (UppASD) the cooled state orders at 0.44 K, against 1.5 K in mean field. That state isn't the collinear order that was calculated. The Curie–Weiss temperature is +0.12 K for these classical spins.", "The remaining notes are on the crystal's structure and ground state.", "The magnetic order is undecided, since the lowest states are too close to rank with confidence.", "The gap depends on the order: in r²SCAN+rVV10 and on the same k-points, another state, with opposed spins and no net moment, has a gap that is 0.23 eV wider."]}, "run_times": {"this_property": ["r²SCAN+rVV10 single point, 16 runs (spin-polarised): from 30 s (38 atoms, 36 k-points) to 4.9 min (76 atoms, 18 k-points) on 16 vCPUs (Intel Xeon), summing to 24 min.", "UppASD, classical Heisenberg Monte Carlo temperature scan with the model's ground state (2 spins and 9 couplings per cell, supercells of some thousands of spins): 26 s on 16 vCPUs (AMD EPYC).", "Together these used 6.5 vCPU-hours."]}}